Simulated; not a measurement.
{"series": "On δ-ZnCl₂(100), one Zn atom takes one THF after another", "what_changes": "their number", "about": "These values are gathered from the members' own records, and the series may have further members that aren't given here. A pair of members is compared in the methods that have both. The methods disagree on it if two put it in opposite orders, each by more than any stated margin, and it's otherwise too close to tell if one is within that margin. Signs are counted likewise. A percentage is null where the mean size is within the margin. Agreement between methods doesn't show that they're right.", "quantities": [{"quantity": "the energy of the whole removal from this site, in eV", "methods_and_checks": ["A model of a step in thermal atomic layer etching. Materials and reagents are varied systematically, so this pair needn't be a known or workable etch. Each value is the energy of its equation's right side less the left, so a large positive one is a very unfavourable step. What isn't in square brackets is a gas. Each gas is the one written molecule, though some would condense or form dimers, as those of Al and Ga do strongly. Plane-wave PAW DFT, with no zero-point terms. Learned potentials proposed the structures, r²SCAN+rVV10 converged them, and any other method is a single point on those. RPBE has no dispersion term, so can put a state that dispersion binds, as it does a large adsorbed molecule, far too high. This sort of step hasn't been checked against measurements on surfaces. With two or more ligands on the atom, one search alone can miss a far lower form. "], "members": [{"member": "1", "note": "[surface] + THF → [vacancy] + ZnCl₂(THF). In r²SCAN+rVV10 the vacancy can heal by 0.8 eV.", "r²SCAN+rVV10": 1.72, "HSE06-D3(BJ)": 1.83, "rev-vdW-DF2": 1.53, "RPBE": 0.81, "ωB97M-V": 1.69}, {"member": "2", "note": "[surface] + 2 THF → [vacancy] + ZnCl₂(THF)₂. In r²SCAN+rVV10 the vacancy can heal by 0.8 eV.", "r²SCAN+rVV10": 0.86, "HSE06-D3(BJ)": 1.11, "rev-vdW-DF2": 0.84, "RPBE": 0.64, "ωB97M-V": 0.86}], "agreement": {"margin": 0.03, "all methods but RPBE": {"on_each_member's_sign": {"agree": 2, "disagree": 0}, "on_each_pair's_order": {"agree": 1, "disagree": 0}}, "all methods": {"on_each_member's_sign": {"agree": 2, "disagree": 0}, "on_each_pair's_order": {"agree": 1, "disagree": 0}}, "HSE06-D3(BJ) against r²SCAN+rVV10": {"on_each_member's_sign": {"agree": 2, "disagree": 0}, "on_each_pair's_order": {"agree": 1, "disagree": 0}, "mean_difference": 0.18, "mean_absolute_difference_as_percent_of_the_mean_size": 14.0, "mean_absolute_difference_in_changes_between_members_as_percent_of_their_mean_size": 16.3}, "rev-vdW-DF2 against r²SCAN+rVV10": {"on_each_member's_sign": {"agree": 2, "disagree": 0}, "on_each_pair's_order": {"agree": 1, "disagree": 0}, "mean_difference": -0.105, "mean_absolute_difference_as_percent_of_the_mean_size": 8.1, "mean_absolute_difference_in_changes_between_members_as_percent_of_their_mean_size": 19.8}, "ωB97M-V against r²SCAN+rVV10": {"on_each_member's_sign": {"agree": 2, "disagree": 0}, "on_each_pair's_order": {"agree": 1, "disagree": 0}, "mean_difference": -0.015, "mean_absolute_difference_as_percent_of_the_mean_size": 1.2, "mean_absolute_difference_in_changes_between_members_as_percent_of_their_mean_size": 3.5}, "RPBE against r²SCAN+rVV10": {"on_each_member's_sign": {"agree": 2, "disagree": 0}, "on_each_pair's_order": {"agree": 1, "disagree": 0}, "mean_difference": -0.565, "mean_absolute_difference_as_percent_of_the_mean_size": 43.8, "mean_absolute_difference_in_changes_between_members_as_percent_of_their_mean_size": 80.2}}}, {"quantity": "the energy of the whole removal from the bulk crystal, in eV", "methods_and_checks": ["A model of a step in thermal atomic layer etching. Materials and reagents are varied systematically, so this pair needn't be a known or workable etch. Each value is the energy of its equation's right side less the left, so a large positive one is a very unfavourable step. What isn't in square brackets is a gas. Each gas is the one written molecule, though some would condense or form dimers, as those of Al and Ga do strongly. Plane-wave PAW DFT, with no zero-point terms. Learned potentials proposed the structures, r²SCAN+rVV10 converged them, and any other method is a single point on those. RPBE has no dispersion term, so can put a state that dispersion binds, as it does a large adsorbed molecule, far too high. This sort of step hasn't been checked against measurements on surfaces. With two or more ligands on the atom, one search alone can miss a far lower form. "], "members": [{"member": "1", "note": "[Zn's share of the crystal] + THF → ZnCl₂(THF).", "r²SCAN+rVV10": 0.75, "HSE06-D3(BJ)": 0.83, "rev-vdW-DF2": 0.61, "RPBE": 0.08, "ωB97M-V": 0.73}, {"member": "2", "note": "[Zn's share of the crystal] + 2 THF → ZnCl₂(THF)₂.", "r²SCAN+rVV10": -0.11, "HSE06-D3(BJ)": 0.11, "rev-vdW-DF2": -0.07, "RPBE": -0.09, "ωB97M-V": -0.1}], "agreement": {"margin": 0.03, "all methods but RPBE": {"on_each_member's_sign": {"agree": 1, "disagree": 1}, "on_each_pair's_order": {"agree": 1, "disagree": 0}}, "all methods": {"on_each_member's_sign": {"agree": 1, "disagree": 1}, "on_each_pair's_order": {"agree": 1, "disagree": 0}}, "HSE06-D3(BJ) against r²SCAN+rVV10": {"on_each_member's_sign": {"agree": 1, "disagree": 1}, "on_each_pair's_order": {"agree": 1, "disagree": 0}, "mean_difference": 0.15, "mean_absolute_difference_as_percent_of_the_mean_size": 34.9, "mean_absolute_difference_in_changes_between_members_as_percent_of_their_mean_size": 16.3}, "rev-vdW-DF2 against r²SCAN+rVV10": {"on_each_member's_sign": {"agree": 2, "disagree": 0}, "on_each_pair's_order": {"agree": 1, "disagree": 0}, "mean_difference": -0.05, "mean_absolute_difference_as_percent_of_the_mean_size": 20.9, "mean_absolute_difference_in_changes_between_members_as_percent_of_their_mean_size": 20.9}, "ωB97M-V against r²SCAN+rVV10": {"on_each_member's_sign": {"agree": 2, "disagree": 0}, "on_each_pair's_order": {"agree": 1, "disagree": 0}, "mean_difference": -0.005, "mean_absolute_difference_as_percent_of_the_mean_size": 3.5, "mean_absolute_difference_in_changes_between_members_as_percent_of_their_mean_size": 3.5}, "RPBE against r²SCAN+rVV10": {"on_each_member's_sign": {"agree": 2, "disagree": 0}, "on_each_pair's_order": {"agree": 1, "disagree": 0}, "mean_difference": -0.325, "mean_absolute_difference_as_percent_of_the_mean_size": 80.2, "mean_absolute_difference_in_changes_between_members_as_percent_of_their_mean_size": 80.2}}}]}